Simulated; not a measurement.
{"film": "amorphous In–Sn–Zn oxide (In:Sn:Zn = 1:1:1)", "defect": "an oxygen vacancy", "series": "Oxygen vacancies in amorphous In–Sn–Zn oxide (In:Sn:Zn = 1:1:1), from site to site", "method": "Plane-wave PAW DFT in our DFT code, at the one k-point (¼, ¼, ¼) and at the film's own fixed lattice. r²SCAN found the structures, with the middle of a smooth cutoff at 330 eV in the searches and then at 540 eV. HSE06, DD-PBE0 and HISS are single points at those structures, at 510 eV. DD-PBE0 has 1/ε∞ = 0.256 of exact exchange, by the film's calculated ε∞, and HISS is a double range-separated hybrid. An even number of electrons was relaxed without spin, and then tested for a lower magnetic state in r²SCAN, but in the hybrids only at saddles with a narrow gap. \"HSE06, relaxed\" is no single point, but has each structure converged again in HSE06. At each charge DFT relaxed starting structures about the site, and for a full shell that stayed there a learned potential proposed more. The lowest form at the site was taken, which needn't be the lowest in the cell. Where hops were searched, it then settled, step by step, into any lower minimum that it reaches with its electrons kept, either over less than 0.2 eV or, if that minimum is no hop away, by a way no higher than its lowest hop. Values are for the settled form unless they say otherwise. A vacancy lies at that O site of the perfect film which is left over when all O are matched to those by the least movement, so it can move while trapped electrons stay on some of the same metals. An ionised one often settles at another site, and its main level then includes that move. Annealing, which wasn't done, would let an ionised one find lower sites and the glass close up further about it, and so raise its levels. Where no other start held two electrons, some moved metals or an O by 1 to 3 Å to make room for them, and how fast such a form arises is unknown. A hop moves an O or H by over 1.5 Å to another site, or changes what an H is bonded to. It keeps any trapped electrons at every minimum and saddle on its way, and in r²SCAN has a barrier back of at least 0.15 eV. Its barrier is r²SCAN's highest saddle over the start, with no zero-point energy or correction for images. Where it has several, those within 0.1 eV of that one were tested too, and some lower ones, as where its prefactor is large. Its rate adds the waiting time over any of them that lengthens the wait by a quarter or more in some method. An untested one may still be the slowest. A rate is along that one way, and counts no time in any minimum but the start. A hop's end may fall further. A single hop may be undone, so these aren't the activation energies of diffusion. Climbing-image nudged elastic bands (NEBs) ran towards the likeliest neighbouring minima. A saddle was sought at each hump, and any that converged was relaxed down both sides, until saddles, or NEBs with no hump, joined the two ends, or a few rounds had run. The lowest hops found are given, with each sort of end in turn. Rates are from harmonic transition-state theory with quantum modes and no thermal expansion, times Skodje and Truhlar's tunnelling factor for a parabolic barrier. A prefactor is one saddle's rate divided by exp(−barrier/kT), so it includes the zero-point energy, which the barrier leaves out. Every method's rate has r²SCAN's prefactor, in which any other mode within 15 cm⁻¹ of zero counts as 15. The modes are the whole cell's, at the lower cutoff. Structures and charges are r²SCAN's. A metal counts as bonded to O and to H within 2.65 and 2.45 Å for In, 2.6 and 2.35 Å for Sn and 2.5 and 2.25 Å for Zn. A bond to O is broken or made if it passes that by 0.15 Å on both sides. Coordinates are in Å from the O, the vacant site, the H or the middle of two H.", "film's_making": "The film is modelled by 6 cubic and periodic cells of 150 atoms, with no surface and no hydrogen of their own. They're fully oxidised (In at +3, Sn at +4, Zn at +2), so no cation dopes them, and they have no carriers. A learned potential cooled each from a melt, at 30 K/ps from 1,900 to 700 K, at no pressure. Its cations began mixed at random, and cells so small can't show whether they would separate. 1 more of this film's cells was dropped for beginning to crystallise. r²SCAN relaxed the cells to zero pressure, though a cube keeps a shear stress, mostly of 1 to 2 GPa, and aged them: it put a vacancy (neutral, and +2) or a proton at each O, or a hydride beside each metal atom, relaxed, undid that and relaxed again, and kept forms that were over 0.04 eV lower with no O–O or metal–metal bond. A wider search can still find lower ones. A sputtered or ALD film isn't made so, and its structure may differ.", "known_errors": "A random sample of defects was repeated, across some tens of amorphous oxides of In or Sn with various other cations. At the same structures, 55 r²SCAN barriers differed in VASP by 0.04 eV (root mean square; 5% of their mean). Against the RPA at the same structures, 227 barriers differed by 14% of their mean in r²SCAN, 8% in HSE06, 7% in DD-PBE0 and 18% in HISS (root mean squares). On average r²SCAN's were 7% lower, and HISS's 7% higher. The following tests are of the same methods in amorphous In–Ga–Zn oxides, and not in this film. At 34 sites r²SCAN's search was repeated with twice the effort and another seed. Of their 50 lowest barriers, 37 stayed within 0.05 eV. The rest moved by a median of 24%, and three several-fold, mostly as the defect began in another form. At the full cutoff and with opposite finite differences, 12 hops' r²SCAN prefactors moved by 0.08 of a decade (root mean square; 20%), but the harmonic approximation itself wasn't tested. Converged again in cells eight times as large, in r²SCAN at the lower cutoff, 61 barriers moved by 0.10 eV (root mean square; 12% of their mean), and most where the defect rearranges the film widely. Nine more had saddles whose filled level lay over r²SCAN's conduction edge or within 0.3 eV of it, and at least four of those ionised. Even with their electrons kept at the defect, the nine fell by 25% on average (17% in HSE06 at those structures), and two by over 75%. ", "lab_check": "Nothing that this method gives for defects in this film has been checked against measurements. Against six measured amorphous oxides with Sn or Mg, HSE06's gaps were on average 31% too narrow, and HISS's and DD-PBE0's 12 and 15% off (root mean squares). What follows is of the same method in oxides of In, Ga and Zn alone. We found no measured barrier or rate that is known to be this defect's, so these values are unchecked. Models of films' anneals and transistors' drift that were built on like calculations have missed their tests against measurements.", "cell": {"atoms": "In20 Sn20 Zn20 O90", "side_Å": 12.39, "film's_density_g/cm³": 6.49}, "site": "cell 6, site 88 (In3), an O that was chosen at random, apart from its cell's others", "charges": [{"charge": "+2", "start": {"vacant_O_site_in_the_perfect_film,_which_isn't_the_chosen_one": {"its_metals_(and_how_many_O_each_has)": "Sn at 1.97 Å (6 O), Sn at 1.98 Å (6 O), Zn at 2.04 Å (5 O)", "Bader_charge_e": -1.28, "electron's_potential_energy_over_the_mean_at_O_eV": 0.39}}, "search": "24 relaxations at neighbouring places, 64 NEBs and 63 saddles", "hops": [{"hop": "the vacancy moves", "saddles_on_the_way": 2, "film's_change": {"furthest_move": "O by 2.24 Å", "move_over_0.5_Å": "4 O and 2 Zn", "bonds_broken": "2 Sn–O and 3 Zn–O", "bonds_made": "1 In–O, 3 Sn–O and 3 Zn–O"}, "saddle": {"its_unstable_mode_moves_most": "O", "moving_O's_metals": "Zn at 2.04 Å (4 O), Zn at 2.06 Å (5 O), Sn at 2.14 Å (6 O)", "atoms_within_3.5_Å_of_the_moving_O_xyz": "O 0.00 0.00 0.00; Zn -0.38 -1.79 -0.90; Zn 2.00 0.27 0.39; Sn 0.12 0.90 -1.94; O -2.21 -1.48 0.06; O 1.94 1.48 -1.14; O 0.45 -0.98 -2.52; Sn 0.06 -0.20 2.74; O 0.25 2.69 1.20; Sn -2.94 0.45 -0.45; O 2.01 -0.09 2.38; O -1.96 0.62 -2.34; O -0.52 -2.23 2.20; O -2.42 2.09 0.65; O -0.74 2.76 -1.74; O -1.98 0.00 2.71; O 3.10 -1.33 0.14", "imaginary_wavenumber_cm⁻¹": 46}, "end": {"metals_about_the_emptied_site": "SnZn2"}, "end_over_the_start_eV": {"r²SCAN": -0.16, "HSE06": -0.2, "DD-PBE0": -0.21, "HISS": -0.26, "HSE06, relaxed": -0.22}, "barrier_eV": {"r²SCAN": 0.74, "HSE06": 0.76, "DD-PBE0": 0.76, "HISS": 0.81, "HSE06, relaxed": 0.75}, "barrier's_range_across_methods": {"eV": 0.08, "percent_of_their_mean": 10}, "zero-point_change_eV": 0.0, "rates": {"100 °C": {"prefactor_THz": 3.5, "log10_of_the_rate_per_second": {"r²SCAN": 2.6, "HSE06": 2.3, "DD-PBE0": 2.2, "HISS": 1.6, "HSE06, relaxed": 2.4}, "range_in_decades": 1.0}, "250 °C": {"prefactor_THz": 3.7, "log10_of_the_rate_per_second": {"r²SCAN": 5.5, "HSE06": 5.2, "DD-PBE0": 5.2, "HISS": 4.7, "HSE06, relaxed": 5.3}, "range_in_decades": 0.7}, "400 °C": {"prefactor_THz": 3.7, "log10_of_the_rate_per_second": {"r²SCAN": 7.1, "HSE06": 6.9, "DD-PBE0": 6.8, "HISS": 6.5, "HSE06, relaxed": 6.9}, "range_in_decades": 0.6}}}, {"hop": "the vacancy moves", "saddles_on_the_way": 2, "film's_change": {"furthest_move": "O by 2.64 Å", "move_over_0.5_Å": "3 O and 4 Zn", "bonds_broken": "2 In–O, 2 Sn–O and 5 Zn–O", "bonds_made": "2 In–O, 2 Sn–O and 7 Zn–O"}, "saddle": {"its_unstable_mode_moves_most": "O", "moving_O's_metals": "Zn at 1.92 Å (4 O), Sn at 2.00 Å (6 O), In at 2.21 Å (7 O)", "atoms_within_3.5_Å_of_the_moving_O_xyz": "O 0.00 0.00 0.00; Zn 0.34 0.34 -1.86; Sn -1.24 -0.23 1.55; In 1.82 -0.33 1.22; O 0.77 1.63 1.98; O -1.21 -2.31 0.59; O 2.64 0.07 -0.76; O 1.69 -2.31 0.22; Sn 0.01 -2.74 -0.92; O 0.21 -1.05 2.69; O -2.78 0.76 0.67; O 1.03 -1.63 -2.31; Sn 0.22 2.97 0.65; O -1.47 0.10 -2.71; O -1.06 2.82 -0.90", "imaginary_wavenumber_cm⁻¹": 68}, "end": {"metals_about_the_emptied_site": "SnZn3"}, "end_over_the_start_eV": {"r²SCAN": -0.15, "HSE06": -0.19, "DD-PBE0": -0.19, "HISS": -0.2, "HSE06, relaxed": -0.19}, "barrier_eV": {"r²SCAN": 0.74, "HSE06": 0.78, "DD-PBE0": 0.78, "HISS": 0.9, "HSE06, relaxed": 0.78}, "barrier's_range_across_methods": {"eV": 0.16, "percent_of_their_mean": 20}, "zero-point_change_eV": -0.03, "rates": {"100 °C": {"prefactor_THz": 5.5, "log10_of_the_rate_per_second": {"r²SCAN": 2.7, "HSE06": 2.2, "DD-PBE0": 2.1, "HISS": 0.5, "HSE06, relaxed": 2.3}, "range_in_decades": 2.2}, "250 °C": {"prefactor_THz": 5.0, "log10_of_the_rate_per_second": {"r²SCAN": 5.5, "HSE06": 5.2, "DD-PBE0": 5.1, "HISS": 4.0, "HSE06, relaxed": 5.2}, "range_in_decades": 1.5}, "400 °C": {"prefactor_THz": 4.8, "log10_of_the_rate_per_second": {"r²SCAN": 7.1, "HSE06": 6.8, "DD-PBE0": 6.8, "HISS": 5.9, "HSE06, relaxed": 6.9}, "range_in_decades": 1.2}}}, {"hop": "the vacancy moves", "saddles_on_the_way": 2, "film's_change": {"furthest_move": "O by 1.64 Å", "move_over_0.5_Å": "8 O, 5 Zn and 1 In", "bonds_broken": "2 In–O, 2 Sn–O and 4 Zn–O", "bonds_made": "1 In–O, 1 Sn–O and 5 Zn–O"}, "saddle": {"its_unstable_mode_moves_most": "O", "moving_O's_metals": "Zn at 1.95 Å (4 O), Sn at 1.95 Å (6 O)", "atoms_within_3.5_Å_of_the_moving_O_xyz": "O 0.00 0.00 0.00; Zn 0.96 -1.42 -0.93; Sn -1.35 1.41 0.01; Zn -1.86 -1.79 -0.82; O -2.42 0.00 -1.22; O 2.20 -0.33 1.63; Sn 1.41 1.49 -2.01; O 0.09 2.76 -1.08; O -0.50 -1.88 -2.26; O 2.05 -0.37 -2.20; O -0.37 0.58 3.07; Sn -0.88 -1.33 2.76; O -2.75 1.12 1.47; O 0.42 -2.62 2.16; O -1.12 3.05 1.26; O -0.19 1.32 -3.23", "imaginary_wavenumber_cm⁻¹": 181}, "end": {"metals_about_the_emptied_site": "Sn2Zn2"}, "end_over_the_start_eV": {"r²SCAN": 0.55, "HSE06": 0.55, "DD-PBE0": 0.56, "HISS": 0.62, "HSE06, relaxed": 0.53}, "barrier_eV": {"r²SCAN": 1.02, "HSE06": 1.1, "DD-PBE0": 1.11, "HISS": 1.28, "HSE06, relaxed": 1.09}, "barrier's_range_across_methods": {"eV": 0.26, "percent_of_their_mean": 23}, "zero-point_change_eV": -0.06, "rates": {"100 °C": {"prefactor_THz": 360.0, "log10_of_the_rate_per_second": {"r²SCAN": 0.8, "HSE06": -0.3, "DD-PBE0": -0.4, "HISS": -2.7, "HSE06, relaxed": -0.2}, "range_in_decades": 3.5}, "250 °C": {"prefactor_THz": 300.0, "log10_of_the_rate_per_second": {"r²SCAN": 4.7, "HSE06": 3.9, "DD-PBE0": 3.8, "HISS": 2.2, "HSE06, relaxed": 4.0}, "range_in_decades": 2.5}, "400 °C": {"prefactor_THz": 280.0, "log10_of_the_rate_per_second": {"r²SCAN": 6.8, "HSE06": 6.2, "DD-PBE0": 6.1, "HISS": 4.9, "HSE06, relaxed": 6.3}, "range_in_decades": 2.0}}}]}, {"charge": "0", "start": {"vacant_O_site_in_the_perfect_film": {"its_metals_(and_how_many_O_each_has)": "In at 2.05 Å (5 O), In at 2.13 Å (6 O), In at 2.21 Å (6 O)", "Bader_charge_e": -1.25, "electron's_potential_energy_over_the_mean_at_O_eV": 0.09}, "trapped_electrons": {"of_the_highest_filled_level": "In with 4 O has 26% (and gains 0.73 e), In with 5 O has 12% (and gains 0.34 e)", "closest_of_those_metals": "In–In at 2.97 Å, against 3.54 in the perfect film"}}, "search": "12 relaxations at neighbouring places, 11 NEBs and 12 saddles", "ionising": "It can give electrons to the conduction band. In r²SCAN the lowest such way found has its top 0.73 eV over the start. That is only an upper bound, and has no rate, since the band lies well over its true edge at this k-point. That way is lower than any hop that was found at this charge, so in r²SCAN it would probably ionise first.", "hops": [{"hop": "the vacancy moves", "saddles_on_the_way": 1, "film's_change": {"furthest_move": "O by 2.54 Å", "move_over_0.5_Å": "2 O, 2 Zn, 1 Sn and 1 In", "bonds_broken": "2 Sn–O and 4 Zn–O", "bonds_made": "3 In–O and 2 Zn–O"}, "saddle": {"its_unstable_mode_moves_most": "O", "moving_O's_metals": "Zn at 1.97 Å (4 O), In at 2.05 Å (5 O), Sn at 2.32 Å (5 O)", "atoms_within_3.5_Å_of_the_moving_O_xyz": "O 0.00 0.00 0.00; Zn -1.94 0.26 -0.23; In 1.68 1.08 -0.47; Sn -0.09 0.73 2.21; In 1.31 -2.21 -0.85; O 2.66 -0.88 0.12; O -0.04 -2.81 0.67; O 2.00 1.29 1.80; O -2.09 1.57 -1.57; O -2.70 1.07 1.48; O -1.34 -0.98 2.86; O 1.24 -0.99 2.93; O -2.99 -1.45 0.41", "imaginary_wavenumber_cm⁻¹": 162}, "end": {"trapped_electrons": {"of_the_highest_filled_level": "Sn with 4 O has 24% (and gains 0.98 e), Zn with 4 O has 5% (and gains 0.09 e)", "closest_of_those_metals": "Sn–Zn at 2.98 Å, against 3.45 in the perfect film"}, "metals_about_the_emptied_site": "InSnZn2"}, "end_over_the_start_eV": {"r²SCAN": 0.41, "HSE06": 0.52, "DD-PBE0": 0.53, "HISS": 0.68, "HSE06, relaxed": 0.55}, "barrier_eV": {"r²SCAN": 1.2, "HSE06": 1.42, "DD-PBE0": 1.47, "HISS": 1.83}, "barrier's_range_across_methods": {"eV": 0.62, "percent_of_their_mean": 42}, "zero-point_change_eV": -0.06, "rates": {"100 °C": {"prefactor_THz": 89.0, "log10_of_the_rate_per_second": {"DD-PBE0": -5.9, "HISS": -10.7}, "range_in_decades": 4.8}, "250 °C": {"prefactor_THz": 72.0, "log10_of_the_rate_per_second": {"DD-PBE0": -0.3, "HISS": -3.7}, "range_in_decades": 3.4}, "400 °C": {"prefactor_THz": 65.0, "log10_of_the_rate_per_second": {"DD-PBE0": 2.8, "HISS": 0.1}, "range_in_decades": 2.6}}, "notes": ["At the saddle, in r²SCAN and HSE06, the highest filled level lies over the conduction edge or within 0.3 eV of it, so in a larger cell the band may take its electrons.", "At the saddle, a run in relaxed HSE06 failed."]}], "notes": ["The search went on past any minimum in which its electrons stayed on the same two metals, or in the same lone pair of a Sn, Sb or Ge, and counted that as its own site."]}], "note_on_the_runs": "A run of rough relaxations has up to four, with the time of all and the steps of the longest.", "run_times": ["rough r²SCAN relaxations of a search, in our DFT code, 13 runs (149 atoms): 349 to 1,193 s each on 4 vCPUs (AMD EPYC, Intel Xeon).", "rough r²SCAN bands, with their saddles and descents, in our DFT code, 75 runs (149 atoms): 136 to 4,897 s each on 4 vCPUs (AMD EPYC, Intel Xeon).", "r²SCAN saddle search and single point, in our DFT code, 5 runs (149 atoms): 223 to 499 s each on 8 vCPUs (AMD EPYC, Intel Xeon).", "single points in HSE06, DD-PBE0, HISS, with the search for lower states, in our DFT code, 8 runs (149 atoms): 38 to 108 s each on one H100.", "HSE06 saddle search and single point, in our DFT code, 3 runs (149 atoms): 29 to 30 s each on one H100.", "r²SCAN relaxation and single point, in our DFT code, 4 runs (149 atoms): 139 to 435 s each on 8 vCPUs (AMD EPYC, Intel Xeon).", "HSE06 relaxation and single point, in our DFT code, 4 runs (149 atoms): 22 to 55 s each on one H100.", "the whole cell's rough r²SCAN force constants, by finite differences, in our DFT code, 6 runs (149 atoms): 140 to 203 s each on one H100."]}